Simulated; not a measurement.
{"formula": "TaNbSe4", "space_group": "P-6m2", "property": "altermagnetism and spin splitting", "method": {"name": "r²SCAN+rVV10", "program": "dft", "known_error": "Its classing of a given order agreed with a second analysis for all 137 antiferromagnets in our tests, so it is as sure as the calculated order and structure."}, "notes": ["The values leave out spin–orbit coupling.", "The remaining notes are on the crystal's structure and ground state.", "r²SCAN+rVV10 can choose the wrong magnetic order, or give one to a crystal that really has none."], "caution": "The crystal's structure or ground state is in some doubt; see the notes after the results.", "structure": {"cell": {"a": 3.461, "c": 12.892}, "sites": [["Ta", "1a", 0, 0, 0], ["Nb", "1b", 0, 0, 0.5], ["Se", "2h", "1/3", "2/3", 0.129], ["Se", "2i", "2/3", "1/3", 0.3704]], "relaxed_in": "r²SCAN+rVV10", "starting_structure": "a guess, made by putting other elements into another crystal's structure, and relaxing or resizing it with learned potentials"}, "values": {"is_altermagnet": false, "largest_spin_moment_within_a_sphere_μB": 0.51}, "ground_state": {"method": "r²SCAN+rVV10", "program": "dft", "energy_above_hull_meV_per_atom": 0, "magnetic_order": "antiferromagnetic"}, "notes_on_the_results": {"notes": ["In the calculated order, spins are parallel out to 3.46 Å, and opposed in all of the Nb–Nb pairs at 5.99 Å and in all of the Ta–Ta pairs at 5.99 Å. That leaves out the Nb atoms with smaller moments. The real crystal's pattern can be another.", "It isn't an altermagnet, since a translation takes one spin's atoms to the other's, which makes the two spins' bands the same at every k-point. None of the orders that were searched is one.", "The remaining notes are on the crystal's structure and ground state.", "In its magnetic order, a distortion shifts atoms by up to 0.01 Å, which is averaged out in the structure that is given.", "Calculated moments can open a gap as narrow as this crystal's in one that is really a metal, as r²SCAN's do in TaSe₂, though a real gap may also be wider."]}}